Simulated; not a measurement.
{"series": "Selective deposition: HfCp(NMe₂)₃ [(cyclopentadienyl)tris(dimethylamido)hafnium] on a layer of hexyne [3-hexyne] on each surface", "what_changes": "the surface", "about": "These values are gathered from the members' own records, and the series may have further members that aren't given here. A pair of members is compared in the methods that have both. The methods disagree on it if two put it in opposite orders, each by more than any stated margin, and it's otherwise too close to tell if one is within that margin. Signs are counted likewise. A percentage is null where the mean size is within the margin. Agreement between methods doesn't show that they're right.", "quantities": [{"quantity": "the whole precursor's adsorption energy on the full layer, in eV", "methods_and_checks": ["Plane-wave PAW DFT on slabs in the DFT code. Learned potentials proposed the structures, r²SCAN+rVV10 converged them, and any other method is a single point on those. Energies have no zero-point terms. Each member has the fastest of its searched reactions, by transition-state theory at 250 °C and 10 Pa, so the sort can change along the series. A product can fall back until its by-product leaves, or until a further step uses it up, which is assumed to take a second. An H atom that splits off an arriving molecule on a metal is assumed not to return. The layer is one packing in a small periodic cell, on an ideal slab, and a missing molecule repeats in every cell. A real layer has a range of gaps, and boundaries and dirt, and can spread aside to make room. A co-reactant can also change it, as by hydrolysing a silane's remaining ligands. So these numbers don't say whether a real film grows. No barrier in a layer has been checked against a measurement. Forty cases on layers were searched again, from another seed and with twice the effort. In r²SCAN+rVV10, 76 bound states moved by 0.06 eV on average (5% of the binding), and three were lower by 0.2 to 0.9 eV. 126 reactions' tops moved by 0.15 eV (13% of their mean distance from the gas's level): 12 were lower by 0.2 to 1.3 eV, and 14 higher by 0.2 to 1.0. So the fastest rate at 250 °C moved over a hundredfold on 17 of 75 faces. Both searches share their potentials and their rules for sites, and can miss the same path. These are calculated steps on ideal slabs, and no forecast of whether or where a film grows, even where the methods agree. A rule that we built on such steps called 22 of 50 published cases of selective deposition rightly (44%), where always saying “no selectivity” gets 25."], "members": [{"member": "amorphous HfO₂ with 6.7 OH per nm²", "r²SCAN+rVV10": -0.77, "rev-vdW-DF2": -0.69, "optB88-vdW": -1.02, "HSE06-D3(BJ)": -0.8, "ωB97M-V": -0.88}, {"member": "bare Cu(111)", "r²SCAN+rVV10": -0.85, "rev-vdW-DF2": -0.72, "optB88-vdW": -1.08}, {"member": "bare Ru(0001)", "r²SCAN+rVV10": -0.86, "rev-vdW-DF2": -0.73, "optB88-vdW": -1.04}, {"member": "bare W(110)", "r²SCAN+rVV10": -0.83, "rev-vdW-DF2": -0.71, "optB88-vdW": -1.0}], "agreement": {"margin": 0.1, "all methods": {"on_each_member's_sign": {"agree": 4, "disagree": 0}, "on_each_pair's_order": {"agree": 0, "disagree": 0, "too_close_to_tell": 6}}, "rev-vdW-DF2 against r²SCAN+rVV10": {"on_each_member's_sign": {"agree": 4, "disagree": 0}, "on_each_pair's_order": {"agree": 0, "disagree": 0, "too_close_to_tell": 6}, "mean_difference": 0.115, "mean_absolute_difference_as_percent_of_the_mean_size": 13.9, "mean_absolute_difference_in_changes_between_members_as_percent_of_their_mean_size": null}, "optB88-vdW against r²SCAN+rVV10": {"on_each_member's_sign": {"agree": 4, "disagree": 0}, "on_each_pair's_order": {"agree": 0, "disagree": 0, "too_close_to_tell": 6}, "mean_difference": -0.208, "mean_absolute_difference_as_percent_of_the_mean_size": 25.1, "mean_absolute_difference_in_changes_between_members_as_percent_of_their_mean_size": null}}}, {"quantity": "the energy of the fastest reaction's top on the full layer, from the reactants, in eV", "methods_and_checks": ["Plane-wave PAW DFT on slabs in the DFT code. Learned potentials proposed the structures, r²SCAN+rVV10 converged them, and any other method is a single point on those. Energies have no zero-point terms. Each member has the fastest of its searched reactions, by transition-state theory at 250 °C and 10 Pa, so the sort can change along the series. A product can fall back until its by-product leaves, or until a further step uses it up, which is assumed to take a second. An H atom that splits off an arriving molecule on a metal is assumed not to return. The layer is one packing in a small periodic cell, on an ideal slab, and a missing molecule repeats in every cell. A real layer has a range of gaps, and boundaries and dirt, and can spread aside to make room. A co-reactant can also change it, as by hydrolysing a silane's remaining ligands. So these numbers don't say whether a real film grows. No barrier in a layer has been checked against a measurement. Forty cases on layers were searched again, from another seed and with twice the effort. In r²SCAN+rVV10, 76 bound states moved by 0.06 eV on average (5% of the binding), and three were lower by 0.2 to 0.9 eV. 126 reactions' tops moved by 0.15 eV (13% of their mean distance from the gas's level): 12 were lower by 0.2 to 1.3 eV, and 14 higher by 0.2 to 1.0. So the fastest rate at 250 °C moved over a hundredfold on 17 of 75 faces. Both searches share their potentials and their rules for sites, and can miss the same path. These are calculated steps on ideal slabs, and no forecast of whether or where a film grows, even where the methods agree. A rule that we built on such steps called 22 of 50 published cases of selective deposition rightly (44%), where always saying “no selectivity” gets 25."], "members": [{"member": "amorphous HfO₂ with 6.7 OH per nm²", "note": "O–H* + HfCp(NMe₂)₃ → O–Hf(C₅H₅)(NMe₂)₂* + HNMe₂. Somewhere on its path other bonds changed too, or an inhibitor was pushed up.", "r²SCAN+rVV10": 1.37, "rev-vdW-DF2": 1.54, "optB88-vdW": 1.08, "HSE06-D3(BJ)": 1.55, "ωB97M-V": 1.3}, {"member": "bare Cu(111)", "note": "HfCp(NMe₂)₃ → C₁₁H₂₂HfN₃* + H*, by C–H scission. Its product has a HfC₁₁H₂₂N₃ with no bond to the face or the layer. Whether that would stay wasn't calculated. Somewhere on its path inhibitors have moved across the face, with no barrier calculated for that.", "r²SCAN+rVV10": 0.87, "rev-vdW-DF2": 1.04, "optB88-vdW": 0.74}, {"member": "bare Ru(0001)", "note": "HfCp(NMe₂)₃ → C₁₁H₂₂HfN₃* + H*, by C–H scission. Its product has a HfC₁₁H₂₂N₃ with no bond to the face or the layer. Whether that would stay wasn't calculated.", "r²SCAN+rVV10": 1.01, "rev-vdW-DF2": 1.27, "optB88-vdW": 1.04}, {"member": "bare W(110)", "note": "HfCp(NMe₂)₃ → C₁₁H₂₂HfN₃* + H*, by C–H scission. Its product has a HfC₁₁H₂₂N₃ with no bond to the face or the layer. Whether that would stay wasn't calculated.", "r²SCAN+rVV10": 1.83, "rev-vdW-DF2": 2.06, "optB88-vdW": 1.84}], "agreement": {"margin": 0.1, "all methods": {"on_each_member's_sign": {"agree": 4, "disagree": 0}, "on_each_pair's_order": {"agree": 5, "disagree": 0, "too_close_to_tell": 1}}, "rev-vdW-DF2 against r²SCAN+rVV10": {"on_each_member's_sign": {"agree": 4, "disagree": 0}, "on_each_pair's_order": {"agree": 6, "disagree": 0}, "mean_difference": 0.207, "mean_absolute_difference_as_percent_of_the_mean_size": 16.3, "mean_absolute_difference_in_changes_between_members_as_percent_of_their_mean_size": 10.2}, "optB88-vdW against r²SCAN+rVV10": {"on_each_member's_sign": {"agree": 4, "disagree": 0}, "on_each_pair's_order": {"agree": 5, "disagree": 0, "too_close_to_tell": 1}, "mean_difference": -0.095, "mean_absolute_difference_as_percent_of_the_mean_size": 9.1, "mean_absolute_difference_in_changes_between_members_as_percent_of_their_mean_size": 34.0}}}, {"quantity": "the whole precursor's adsorption energy on the layer with one molecule missing, in eV", "methods_and_checks": ["Plane-wave PAW DFT on slabs in the DFT code. Learned potentials proposed the structures, r²SCAN+rVV10 converged them, and any other method is a single point on those. Energies have no zero-point terms. Each member has the fastest of its searched reactions, by transition-state theory at 250 °C and 10 Pa, so the sort can change along the series. A product can fall back until its by-product leaves, or until a further step uses it up, which is assumed to take a second. An H atom that splits off an arriving molecule on a metal is assumed not to return. The layer is one packing in a small periodic cell, on an ideal slab, and a missing molecule repeats in every cell. A real layer has a range of gaps, and boundaries and dirt, and can spread aside to make room. A co-reactant can also change it, as by hydrolysing a silane's remaining ligands. So these numbers don't say whether a real film grows. No barrier in a layer has been checked against a measurement. Forty cases on layers were searched again, from another seed and with twice the effort. In r²SCAN+rVV10, 76 bound states moved by 0.06 eV on average (5% of the binding), and three were lower by 0.2 to 0.9 eV. 126 reactions' tops moved by 0.15 eV (13% of their mean distance from the gas's level): 12 were lower by 0.2 to 1.3 eV, and 14 higher by 0.2 to 1.0. So the fastest rate at 250 °C moved over a hundredfold on 17 of 75 faces. Both searches share their potentials and their rules for sites, and can miss the same path. These are calculated steps on ideal slabs, and no forecast of whether or where a film grows, even where the methods agree. A rule that we built on such steps called 22 of 50 published cases of selective deposition rightly (44%), where always saying “no selectivity” gets 25."], "members": [{"member": "amorphous HfO₂ with 6.7 OH per nm²", "r²SCAN+rVV10": -1.08, "rev-vdW-DF2": -0.98, "optB88-vdW": -1.4, "HSE06-D3(BJ)": -1.23, "ωB97M-V": -1.23}, {"member": "bare Cu(111)", "r²SCAN+rVV10": -1.0, "rev-vdW-DF2": -0.84, "optB88-vdW": -1.18}, {"member": "bare Ru(0001)", "r²SCAN+rVV10": -0.77, "rev-vdW-DF2": -0.65, "optB88-vdW": -0.93}, {"member": "bare W(110)", "r²SCAN+rVV10": -1.42, "rev-vdW-DF2": -1.03, "optB88-vdW": -1.12}], "agreement": {"margin": 0.1, "all methods": {"on_each_member's_sign": {"agree": 4, "disagree": 0}, "on_each_pair's_order": {"agree": 3, "disagree": 1, "too_close_to_tell": 2}}, "rev-vdW-DF2 against r²SCAN+rVV10": {"on_each_member's_sign": {"agree": 4, "disagree": 0}, "on_each_pair's_order": {"agree": 4, "disagree": 0, "too_close_to_tell": 2}, "mean_difference": 0.193, "mean_absolute_difference_as_percent_of_the_mean_size": 18.0, "mean_absolute_difference_in_changes_between_members_as_percent_of_their_mean_size": 44.8}, "optB88-vdW against r²SCAN+rVV10": {"on_each_member's_sign": {"agree": 4, "disagree": 0}, "on_each_pair's_order": {"agree": 3, "disagree": 1, "too_close_to_tell": 2}, "mean_difference": -0.09, "mean_absolute_difference_as_percent_of_the_mean_size": 22.5, "mean_absolute_difference_in_changes_between_members_as_percent_of_their_mean_size": 92.6}}}, {"quantity": "the energy of the fastest reaction's top on the layer with one molecule missing, from the reactants, in eV", "methods_and_checks": ["Plane-wave PAW DFT on slabs in the DFT code. Learned potentials proposed the structures, r²SCAN+rVV10 converged them, and any other method is a single point on those. Energies have no zero-point terms. Each member has the fastest of its searched reactions, by transition-state theory at 250 °C and 10 Pa, so the sort can change along the series. A product can fall back until its by-product leaves, or until a further step uses it up, which is assumed to take a second. An H atom that splits off an arriving molecule on a metal is assumed not to return. The layer is one packing in a small periodic cell, on an ideal slab, and a missing molecule repeats in every cell. A real layer has a range of gaps, and boundaries and dirt, and can spread aside to make room. A co-reactant can also change it, as by hydrolysing a silane's remaining ligands. So these numbers don't say whether a real film grows. No barrier in a layer has been checked against a measurement. Forty cases on layers were searched again, from another seed and with twice the effort. In r²SCAN+rVV10, 76 bound states moved by 0.06 eV on average (5% of the binding), and three were lower by 0.2 to 0.9 eV. 126 reactions' tops moved by 0.15 eV (13% of their mean distance from the gas's level): 12 were lower by 0.2 to 1.3 eV, and 14 higher by 0.2 to 1.0. So the fastest rate at 250 °C moved over a hundredfold on 17 of 75 faces. Both searches share their potentials and their rules for sites, and can miss the same path. These are calculated steps on ideal slabs, and no forecast of whether or where a film grows, even where the methods agree. A rule that we built on such steps called 22 of 50 published cases of selective deposition rightly (44%), where always saying “no selectivity” gets 25."], "members": [{"member": "amorphous HfO₂ with 6.7 OH per nm²", "note": "O–H* + HfCp(NMe₂)₃ → O–Hf(C₅H₅)(NMe₂)₂* + HNMe₂. Somewhere on its path other bonds changed too, or an inhibitor was pushed up.", "r²SCAN+rVV10": -0.35, "rev-vdW-DF2": -0.16, "optB88-vdW": -0.62, "HSE06-D3(BJ)": -0.45, "ωB97M-V": -0.46}, {"member": "bare Cu(111)", "note": "HfCp(NMe₂)₃ → C₁₁H₂₂HfN₃* + H*, by C–H scission. Somewhere on its path inhibitors have moved across the face, with no barrier calculated for that.", "r²SCAN+rVV10": 0.08, "rev-vdW-DF2": 0.28, "optB88-vdW": 0.01}, {"member": "bare Ru(0001)", "note": "HfCp(NMe₂)₃ → C₁₁H₂₂HfN₃* + H*, by C–H scission.", "r²SCAN+rVV10": 0.26, "rev-vdW-DF2": 0.51, "optB88-vdW": 0.31}, {"member": "bare W(110)", "note": "HfCp(NMe₂)₃ → C₁₁H₂₂HfN₃* + H*, by C–H scission.", "r²SCAN+rVV10": -0.26, "rev-vdW-DF2": 0.1, "optB88-vdW": 0.04}], "agreement": {"margin": 0.1, "all methods": {"on_each_member's_sign": {"agree": 2, "disagree": 0, "too_close_to_tell": 2}, "on_each_pair's_order": {"agree": 4, "disagree": 0, "too_close_to_tell": 2}}, "rev-vdW-DF2 against r²SCAN+rVV10": {"on_each_member's_sign": {"agree": 2, "disagree": 0, "too_close_to_tell": 2}, "on_each_pair's_order": {"agree": 5, "disagree": 0, "too_close_to_tell": 1}, "mean_difference": 0.25, "mean_absolute_difference_as_percent_of_the_mean_size": 105.3, "mean_absolute_difference_in_changes_between_members_as_percent_of_their_mean_size": 25.8}, "optB88-vdW against r²SCAN+rVV10": {"on_each_member's_sign": {"agree": 2, "disagree": 0, "too_close_to_tell": 2}, "on_each_pair's_order": {"agree": 4, "disagree": 0, "too_close_to_tell": 2}, "mean_difference": 0.0025, "mean_absolute_difference_as_percent_of_the_mean_size": 72.6, "mean_absolute_difference_in_changes_between_members_as_percent_of_their_mean_size": 84.3}}}]}